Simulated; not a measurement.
{"series": "Light impurities in NiAl, at Al vacancies", "what_changes": "the guest", "about": "These values are gathered from the members' own records, and the series may have further members that aren't given here. A pair of members is compared in the methods that have both. The methods disagree on it if two put it in opposite orders, each by more than any stated margin, and it's otherwise too close to tell if one is within that margin. Signs are counted likewise. A percentage is null where the mean size is within the margin. Agreement between methods doesn't show that they're right.", "quantities": [{"quantity": "the static solution energy from the guest's element, with the removed atom going to its own pure element, in eV", "methods_and_checks": ["Calculated in VASP, in an ideal crystal, at r²SCAN's structures, which began from learned potentials' searches. The other methods are single points. We found no sound measurement for this sort of guest and host, so these values are unchecked."], "members": [{"member": "H", "note": "The guest's element is taken as H₂ gas. That vacancy isn't a plain one: when alone a host atom takes another element's site, and with the guest a host atom takes another element's site.", "r²SCAN": 2.36, "r²SCAN+rVV10": 2.36, "PBEsol": 2.1, "RPBE": 2.27}, {"member": "He", "note": "The guest's element is taken as He gas. That vacancy isn't a plain one: when alone a host atom takes another element's site, and with the guest a host atom takes another element's site.", "r²SCAN": 4.27, "r²SCAN+rVV10": 4.28, "PBEsol": 3.98, "RPBE": 3.99}, {"member": "B", "note": "The guest's element is taken as α-rhombohedral B. That vacancy isn't a plain one: when alone a host atom takes another element's site.", "r²SCAN": 2.34, "r²SCAN+rVV10": 2.31, "PBEsol": 2.12, "RPBE": 2.21}, {"member": "C", "note": "The guest's element is taken as diamond, which is not its standard state. That vacancy isn't a plain one: when alone a host atom takes another element's site, and with the guest a host atom leaves its site.", "r²SCAN": 4.12, "r²SCAN+rVV10": 4.17, "PBEsol": 3.91, "RPBE": 3.78}, {"member": "N", "note": "The guest's element is taken as N₂ gas. That vacancy isn't a plain one: when alone a host atom takes another element's site, and with the guest a host atom takes another element's site.", "r²SCAN": 2.65, "r²SCAN+rVV10": 2.55, "PBEsol": 2.41, "RPBE": 2.85}, {"member": "O", "note": "The guest's element is taken as O₂ gas. That vacancy isn't a plain one: when alone a host atom takes another element's site, and with the guest a host atom takes another element's site.", "r²SCAN": 0.21, "r²SCAN+rVV10": 0.13, "PBEsol": 0.09, "RPBE": 0.47}, {"member": "F", "note": "The guest's element is taken as F₂ gas. That vacancy isn't a plain one: when alone a host atom takes another element's site, and with the guest a host atom takes another element's site.", "r²SCAN": 0.46, "r²SCAN+rVV10": 0.4, "PBEsol": 0.41, "RPBE": 0.57}, {"member": "P", "note": "The guest's element is taken as P₂ gas, which is not its standard state. That vacancy isn't a plain one: when alone a host atom takes another element's site.", "r²SCAN": 0.22, "r²SCAN+rVV10": 0.0, "PBEsol": -0.34, "RPBE": 0.44}, {"member": "S", "note": "The guest's element is taken as S₂ gas, which is not its standard state. That vacancy isn't a plain one: when alone a host atom takes another element's site.", "r²SCAN": 2.16, "r²SCAN+rVV10": 1.94, "PBEsol": 1.41, "RPBE": 2.08}, {"member": "Cl", "note": "The guest's element is taken as Cl₂ gas. That vacancy isn't a plain one: when alone a host atom takes another element's site. Its own record lists a doubt.", "r²SCAN": 4.1, "r²SCAN+rVV10": 3.94, "PBEsol": 3.55, "RPBE": 3.93}, {"member": "Ar", "note": "The guest's element is taken as Ar gas. That vacancy isn't a plain one: when alone a host atom takes another element's site. Its own record lists a doubt.", "r²SCAN": 8.58, "r²SCAN+rVV10": 8.45, "PBEsol": 7.88, "RPBE": 8.16}, {"member": "Br", "note": "The guest's element is taken as Br₂ gas, which is not its standard state. That vacancy isn't a plain one: when alone a host atom takes another element's site. Its own record lists a doubt.", "r²SCAN": 4.58, "r²SCAN+rVV10": 4.38, "PBEsol": 3.76, "RPBE": 4.27}, {"member": "I", "note": "The guest's element is taken as I₂ gas, which is not its standard state. In the lowest interstitial at least one of the host's atoms has left its own site, which may take a high barrier. The values assume that such an atom stays near, though it may go off altogether and leave the guest with a vacancy. That vacancy isn't a plain one: when alone a host atom takes another element's site. Its own record lists a doubt.", "r²SCAN": 5.3, "r²SCAN+rVV10": 5.04, "PBEsol": 4.3, "RPBE": 4.92}], "agreement": {"margin": 0.03, "all methods": {"on_each_member's_sign": {"agree": 12, "disagree": 1}, "on_each_pair's_order": {"agree": 73, "disagree": 3, "too_close_to_tell": 2}}, "r²SCAN+rVV10 against r²SCAN": {"on_each_member's_sign": {"agree": 12, "disagree": 0, "too_close_to_tell": 1}, "on_each_pair's_order": {"agree": 75, "disagree": 0, "too_close_to_tell": 3}, "mean_difference": -0.108, "mean_absolute_difference_as_percent_of_the_mean_size": 3.7, "mean_absolute_difference_in_changes_between_members_as_percent_of_their_mean_size": 4.5}, "PBEsol against r²SCAN": {"on_each_member's_sign": {"agree": 12, "disagree": 1}, "on_each_pair's_order": {"agree": 73, "disagree": 2, "too_close_to_tell": 3}, "mean_difference": -0.444, "mean_absolute_difference_as_percent_of_the_mean_size": 14.0, "mean_absolute_difference_in_changes_between_members_as_percent_of_their_mean_size": 13.2}, "RPBE against r²SCAN": {"on_each_member's_sign": {"agree": 13, "disagree": 0}, "on_each_pair's_order": {"agree": 75, "disagree": 0, "too_close_to_tell": 3}, "mean_difference": -0.108, "mean_absolute_difference_as_percent_of_the_mean_size": 7.2, "mean_absolute_difference_in_changes_between_members_as_percent_of_their_mean_size": 10.6}}}, {"quantity": "the static binding energy of an interstitial guest to the vacancy, positive where they attract, in eV", "methods_and_checks": ["Calculated in VASP, in an ideal crystal, at r²SCAN's structures, which began from learned potentials' searches. The other methods are single points. We found no sound measurement for this sort of guest and host, so these values are unchecked."], "members": [{"member": "H", "note": "That vacancy isn't a plain one: when alone a host atom takes another element's site, and with the guest a host atom takes another element's site.", "r²SCAN": 0.7, "r²SCAN+rVV10": 0.71, "PBEsol": 0.64, "RPBE": 0.62}, {"member": "He", "note": "That vacancy isn't a plain one: when alone a host atom takes another element's site, and with the guest a host atom takes another element's site.", "r²SCAN": 3.04, "r²SCAN+rVV10": 3.08, "PBEsol": 2.9, "RPBE": 2.87}, {"member": "B", "note": "That vacancy isn't a plain one: when alone a host atom takes another element's site.", "r²SCAN": 2.91, "r²SCAN+rVV10": 3.0, "PBEsol": 2.88, "RPBE": 2.46}, {"member": "C", "note": "That vacancy isn't a plain one: when alone a host atom takes another element's site, and with the guest a host atom leaves its site.", "r²SCAN": 1.31, "r²SCAN+rVV10": 1.33, "PBEsol": 1.32, "RPBE": 1.13}, {"member": "N", "note": "That vacancy isn't a plain one: when alone a host atom takes another element's site, and with the guest a host atom takes another element's site.", "r²SCAN": 1.17, "r²SCAN+rVV10": 1.19, "PBEsol": 1.08, "RPBE": 1.06}, {"member": "O", "note": "That vacancy isn't a plain one: when alone a host atom takes another element's site, and with the guest a host atom takes another element's site.", "r²SCAN": 1.55, "r²SCAN+rVV10": 1.59, "PBEsol": 1.49, "RPBE": 1.35}, {"member": "F", "note": "That vacancy isn't a plain one: when alone a host atom takes another element's site, and with the guest a host atom takes another element's site.", "r²SCAN": 1.97, "r²SCAN+rVV10": 2.02, "PBEsol": 2.05, "RPBE": 1.89}, {"member": "P", "note": "That vacancy isn't a plain one: when alone a host atom takes another element's site.", "r²SCAN": 5.42, "r²SCAN+rVV10": 5.55, "PBEsol": 5.25, "RPBE": 4.66}, {"member": "S", "note": "That vacancy isn't a plain one: when alone a host atom takes another element's site.", "r²SCAN": 3.79, "r²SCAN+rVV10": 3.91, "PBEsol": 3.75, "RPBE": 3.34}, {"member": "Cl", "note": "That vacancy isn't a plain one: when alone a host atom takes another element's site. Its own record lists a doubt.", "r²SCAN": 3.96, "r²SCAN+rVV10": 4.04, "PBEsol": 3.82, "RPBE": 3.6}, {"member": "Ar", "note": "That vacancy isn't a plain one: when alone a host atom takes another element's site. Its own record lists a doubt.", "r²SCAN": 5.54, "r²SCAN+rVV10": 5.6, "PBEsol": 5.24, "RPBE": 5.19}, {"member": "Br", "note": "That vacancy isn't a plain one: when alone a host atom takes another element's site. Its own record lists a doubt.", "r²SCAN": 5.56, "r²SCAN+rVV10": 5.67, "PBEsol": 5.44, "RPBE": 5.05}, {"member": "I", "note": "In the lowest interstitial at least one of the host's atoms has left its own site, which may take a high barrier. The values assume that such an atom stays near, though it may go off altogether and leave the guest with a vacancy. That vacancy isn't a plain one: when alone a host atom takes another element's site. Its own record lists a doubt.", "r²SCAN": 7.02, "r²SCAN+rVV10": 7.13, "PBEsol": 6.75, "RPBE": 6.26}], "agreement": {"margin": 0.03, "all methods": {"on_each_member's_sign": {"agree": 13, "disagree": 0}, "on_each_pair's_order": {"agree": 75, "disagree": 1, "too_close_to_tell": 2}}, "r²SCAN+rVV10 against r²SCAN": {"on_each_member's_sign": {"agree": 13, "disagree": 0}, "on_each_pair's_order": {"agree": 77, "disagree": 0, "too_close_to_tell": 1}, "mean_difference": 0.0677, "mean_absolute_difference_as_percent_of_the_mean_size": 2.0, "mean_absolute_difference_in_changes_between_members_as_percent_of_their_mean_size": 2.1}, "PBEsol against r²SCAN": {"on_each_member's_sign": {"agree": 13, "disagree": 0}, "on_each_pair's_order": {"agree": 75, "disagree": 0, "too_close_to_tell": 3}, "mean_difference": -0.102, "mean_absolute_difference_as_percent_of_the_mean_size": 3.4, "mean_absolute_difference_in_changes_between_members_as_percent_of_their_mean_size": 5.1}, "RPBE against r²SCAN": {"on_each_member's_sign": {"agree": 13, "disagree": 0}, "on_each_pair's_order": {"agree": 77, "disagree": 0, "too_close_to_tell": 1}, "mean_difference": -0.343, "mean_absolute_difference_as_percent_of_the_mean_size": 10.2, "mean_absolute_difference_in_changes_between_members_as_percent_of_their_mean_size": 11.4}}}]}